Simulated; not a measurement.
{"property": "nucleation of a metal on a surface: a small cluster, flat against heaped", "metal": "Mg", "atoms": 4, "substrate": "monolayer 1T-HfS₂", "series": ["Mg clusters on monolayer 1T-HfS₂, by the number of atoms", "Clusters of 4 atoms on monolayer 1T-HfS₂, by the metal", "Clusters of 4 Mg atoms, by the substrate"], "slab": "It's one free-standing layer. Its cell has 48 atoms.", "method": "Plane-wave PAW DFT, with a dipole correction, a 2×2 k-mesh and 0.03 eV of Gaussian smearing, from which the energies are extrapolated to none. r²SCAN+rVV10 (cutoff 450 eV) chose the structures. PBEsol (420 eV) and rev-vdW-DF2 (420 eV) relaxed those again wherever they give a value, with no wider search. Each of these has its own lattice constant. HSE06+D3(BJ) (420 eV) gives single points on r²SCAN+rVV10's structures. In the DFT code each final energy had a search for lower electronic states with collinear spins, which doesn't try every magnetic order. There is no spin–orbit, zero-point or thermal term, and no vibrations were calculated. The free atom is in each method's lowest state, which needn't be the real atom's.", "search": "The learned potentials PET-MAD-S v1.6.0 and PET-OMat-S v1.0.0 (with D3) and a third one relaxed 450 random, grown and altered starts, and any that split or came within 4.3 Å of its periodic image was dropped. r²SCAN+rVV10 at 450 eV on a 1×1 k-mesh shifted off Γ began to relax 21 of their low structures, and went on with 8, of which 4 had the full settings. A potential also chose some of the relaxations' steps, but every structure here ends on DFT's own forces (at most 0.06 eV/Å, or 0.08 in the other relaxed methods).", "definitions": "A cluster is heaped if an atom sits on top of others, or stands over 1.2 Å above one and clearly further from the slab, so an upright one counts. Any other is called flat, and can be tilted, puckered or even three-dimensional. Either may be a saddle. One under which a bond of the slab has parted counts apart, as reacted. Reactions, alloying and defects weren't searched for. But for their difference, the energies are of the lower of flat and heaped, and a positive binding is a gain.", "known_errors": "This method missed our own marks against measurements. In r²SCAN+rVV10, dimers' binding on metals had a median error of 47% (0.09 eV; always guessing the measured median gives 34%), too strong in 6 of 14, with the right sign in 10 of 11 changes over 0.1 eV. Lone atoms' binding, nearly all on metals, had a median error of 26% (0.53 eV; always guessing the measured median gives 15%), too strong in 21 of 26, with the right sign in 48 of 62 changes over 0.1 eV. Whether the flat cluster of six is the lower gave the observed wetting in 50 of 59 pairs, and wrongly said 'wets' in 9 and 'does not wet' in 0, while guessing that metals alone are wetted gets 50. No nitride, silica or passivated face was among these. A search of twice the effort from another seed, on 25 random pairs of this sort, ended over 0.1 eV lower for 8 of 129 structures and as much higher for 1 (by at most 1.2 eV, or 11% of that one's binding against free atoms). It found 6 forms that the first hadn't, and missed 3. With a denser mesh (and a metal one layer thicker) or a wider sheet, the binding per atom of 12 clusters of four against free atoms moved by at most 0.09 eV (2%). Heaped less flat moved by at most 0.11 eV (10% of its mean size), but for one case whose new search missed the lowest heap, by 2.0 eV.", "doubts": ["Some of these results are doubtful; see the notes after them."], "note": "Its flat form's atoms differ in height by 1.0 Å, so that form isn't a level layer.", "energies_eV": {"heaped less flat, for the whole cluster (positive if flat is lower)": {"r²SCAN+rVV10": -0.21, "PBEsol": 0.04, "rev-vdW-DF2": -0.06, "HSE06+D3(BJ)": -0.28}, "binding per atom, against lone adatoms": {"r²SCAN+rVV10": -0.13, "PBEsol": -0.3, "rev-vdW-DF2": -0.18, "HSE06+D3(BJ)": 0.04}, "binding of the last atom, against a lone adatom": {"r²SCAN+rVV10": -0.09, "PBEsol": -0.5, "rev-vdW-DF2": -0.3}, "energy per atom over the bulk metal": {"r²SCAN+rVV10": 0.43, "PBEsol": 0.26, "rev-vdW-DF2": 0.21}, "binding per atom, against free atoms": {"r²SCAN+rVV10": 1.39, "PBEsol": 1.45, "rev-vdW-DF2": 1.16, "HSE06+D3(BJ)": 1.33}, "binding against two clusters, of 2 and 2 atoms": {"r²SCAN+rVV10": 0.15, "PBEsol": -0.15, "rev-vdW-DF2": -0.08, "HSE06+D3(BJ)": 0.4}}, "agreement_on_the_sign": {"heaped less flat, for the whole cluster (positive if flat is lower)": "too close to tell, as a value is within 0.05 eV of zero", "binding per atom, against lone adatoms": "too close to tell, as a value is within 0.04 eV of zero"}, "structures_in_r²SCAN+rVV10": {"surface_cell_ang": [[14.53, 0.0], [7.27, 12.59]], "flat": {"shape": "three-dimensional", "raised_atoms": 0, "distances_between_neighbours_ang": [3.02, 3.18, 3.29], "each_atom's_nearest_in_the_slab_ang": ["S 2.55, S 2.55, S 2.57", "S 2.46, S 2.49, S 2.56", "S 2.49, S 2.50, S 2.62", "S 2.77"], "heights_over_the_clean_slab's_highest_atom_but_H_ang": [1.47, 1.42, 1.48, 2.39], "largest_move_of_a_slab_atom_but_H_ang": 0.27, "bader_charge_e": 3.93, "atoms'_Hirshfeld_moments_muB": [-0.2, 0.3, -0.1, 0.0], "moment_of_the_cell_muB": -0.2, "work_function_eV": 3.97, "binding_within_the_cluster_lifted_off_and_frozen_eV": 0.6, "binding_of_that_frozen_cluster_to_the_slab_eV": 4.73, "distance_to_its_periodic_image_ang": 7.8, "atoms_from_its_middle_ang": ["Mg 1.46 1.89 -0.22", "Mg 3.11 -0.96 -0.27", "Mg -3.65 -0.94 -0.21", "Mg -0.92 0.00 0.70"], "nearest_slab_atoms_ang": ["S 1.47 -2.05 -1.73", "S -3.87 1.02 -1.73", "S 3.30 1.04 -1.75", "S -2.06 -2.07 -1.77", "S -0.31 0.98 -1.82", "S 5.06 -2.04 -1.54", "S 1.51 4.07 -1.60", "S -5.64 -2.04 -1.52"]}, "heaped": {"shape": "three-dimensional", "raised_atoms": 1, "distances_between_neighbours_ang": [2.87, 2.93, 2.97, 3.59], "each_atom's_nearest_in_the_slab_ang": ["S 2.48, S 2.54, S 2.60", "S 2.51, S 2.52", "S 2.48, S 2.55, S 2.65", "S 3.41"], "heights_over_the_clean_slab's_highest_atom_but_H_ang": [1.49, 1.68, 1.52, 3.38], "largest_move_of_a_slab_atom_but_H_ang": 0.19, "atoms'_Hirshfeld_moments_muB": [0.3, 0.0, 0.2, 0.2], "moment_of_the_cell_muB": 1.0, "work_function_eV": 3.99, "binding_within_the_cluster_lifted_off_and_frozen_eV": 0.99, "binding_of_that_frozen_cluster_to_the_slab_eV": 4.56, "distance_to_its_periodic_image_ang": 10.4, "atoms_from_its_middle_ang": ["Mg 1.99 0.93 -0.53", "Mg -2.09 1.24 -0.34", "Mg 0.22 -2.20 -0.50", "Mg -0.12 0.04 1.36"], "nearest_slab_atoms_ang": ["S 1.93 -3.16 -2.02", "S 3.71 -0.07 -2.01", "S -1.68 3.04 -2.04", "S -3.46 -0.03 -2.03", "S 1.92 3.01 -1.98", "S -1.63 -3.15 -1.98", "S 0.11 -0.05 -2.04"]}}, "states_in_HSE06+D3(BJ)": {"flat": {"moment_of_the_cell_muB": 0.0, "work_function_eV": 3.84}, "heaped": {"moment_of_the_cell_muB": 1.0, "work_function_eV": 3.89}, "clean slab": {"band_edges_from_the_vacuum_on_a_3x3_mesh_through_Gamma_eV": [-7.02, -4.89]}, "D3's_part_of_heaped_less_flat_which_can_jump_with_coordination_eV": 0.09}, "lone_adatom": {"binding_against_the_free_atom_eV": {"r²SCAN+rVV10": 1.52, "PBEsol": 1.75, "rev-vdW-DF2": 1.34, "HSE06+D3(BJ)": 1.28}, "in_r²SCAN+rVV10": {"each_atom's_nearest_in_the_slab_ang": ["S 2.35, S 2.35, S 2.35"], "heights_over_the_clean_slab's_highest_atom_but_H_ang": [1.08], "largest_move_of_a_slab_atom_but_H_ang": 0.15, "bader_charge_e": 1.68, "atoms'_Hirshfeld_moments_muB": [0.0], "moment_of_the_cell_muB": 0.0, "work_function_eV": 4.32}}, "free_atom's_unpaired_electrons": {"r²SCAN+rVV10": 0.0, "PBEsol": 0.0, "rev-vdW-DF2": 0.0, "HSE06+D3(BJ)": 0.0}, "bulk_metal_cohesive_energy_eV": {"r²SCAN+rVV10": 1.82, "PBEsol": 1.72, "rev-vdW-DF2": 1.37}, "clean_slab_in_r²SCAN+rVV10": {"band_edges_from_the_vacuum_on_a_3x3_mesh_through_Gamma_eV": [-6.71, -5.08]}, "other_runs": "Those of the lone adatom, the clean slab and the other references are in this pair's record of two atoms, and each smaller cluster's in its own.", "notes_on_the_results": {"doubts": ["The program questioned the state or energy of the lone adatom in HSE06+D3(BJ) (excitonic_instability) and the flat cluster in HSE06+D3(BJ) (excitonic_instability)."]}, "run_times": ["relaxations with a learned potential, and not DFT, 5 runs (52 atoms): 1 to 13 s each on one shared H100.", "search for a cluster's structures on the learned potential PET-MAD-S v1.6.0 (52 atoms): 163 s on 8 vCPUs (Intel Xeon).", "search for a cluster's structures on the learned potential PET-OMat-S v1.0.0 (52 atoms): 148 s on 8 vCPUs (Intel Xeon).", "r²SCAN+rVV10 points of a first look at a cluster, in the DFT code, 8 runs (52 atoms): 11 to 14 s each on one H100.", "r²SCAN+rVV10 points of a first look at a cluster (first steps chosen on PET-MAD-S v1.6.0, corrected to them), in the DFT code, 4 runs (52 atoms): 18 to 24 s each on one H100.", "r²SCAN+rVV10 points of a first look at a cluster (first steps chosen on PET-OMat-S v1.0.0, corrected to them), in the DFT code, 9 runs (52 atoms): 17 to 29 s each on one H100.", "r²SCAN+rVV10 points that relax a cluster (first steps chosen on PET-MAD-S v1.6.0, corrected to them), in the DFT code, 2 runs (52 atoms): 16 to 23 s each on one H100.", "r²SCAN+rVV10 points that relax a cluster (first steps chosen on PET-OMat-S v1.0.0, corrected to them), in the DFT code, 3 runs (52 atoms): 15 to 16 s each on one H100.", "r²SCAN+rVV10 points that relax a cluster, in the DFT code, 2 runs (52 atoms): 10 to 19 s each on one H100.", "r²SCAN+rVV10 points that relax a cluster, with the search for lower states (first steps chosen on PET-MAD-S v1.6.0, corrected to them), in the DFT code, 2 runs (52 atoms): 43 to 83 s each on one H100.", "r²SCAN+rVV10 points that relax a cluster, with the search for lower states (first steps chosen on PET-OMat-S v1.0.0, corrected to them), in the DFT code, 2 runs (52 atoms): 33 to 51 s each on one H100.", "PBEsol points that relax a cluster, with the search for lower states (first steps chosen on PET-MAD-S v1.6.0, corrected to them), in the DFT code, 2 runs (52 atoms): 32 to 36 s each on one H100.", "rev-vdW-DF2 points that relax a cluster, with the search for lower states (first steps chosen on PET-MAD-S v1.6.0, corrected to them), in the DFT code, 2 runs (52 atoms): 25 to 38 s each on one H100.", "HSE06+D3(BJ) single point of a cluster on its slab, with the search for lower states, in the DFT code, 2 runs (52 atoms): 63 to 83 s each on one H100.", "r²SCAN+rVV10 single points of a cluster lifted off its slab, with the search for lower states, in the DFT code, 2 runs (4 atoms): 11 to 15 s each on one H100."]}